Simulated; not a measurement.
{"property": "how strain changes a point defect's energies", "host": "4H-SiC", "formula": "SiC", "defect": "F on a site of C paired with an interstitial F", "symbol": "F_C–F_i", "method": "Plane-wave PAW DFT, in a supercell of 400 sites with one k-point at Γ, Gaussian smearing of 0.01 eV and no symmetry, at 0 K and without vibrations, dispersion or spin–orbit coupling. Each charge starts from its own lowest site, structure and spin, which a search of many sites, rebonded shapes and random moves had found in r²SCAN and HSE06, without strain and with an older build. HSE06 relaxed the atoms to 0.005 eV/Å without strain, and to 0.01 at each strain of the series. DD-r²SCAN and r²SCAN each moved the atoms again, without strain. Each method has its own lattice and elastic constants, and its cutoff's middle is 510 eV in HSE06, 570 eV in DD-r²SCAN and 570 eV in r²SCAN. DD-r²SCAN is a dielectric-dependent global hybrid on r²SCAN, whose 15.1% of exact exchange is the inverse of r²SCAN's optical permittivity. G₀W₀ gives only the slope of the host's gap, on r²SCAN's orbitals and lattice and among 6×6×2 k-points. Each relaxed cell was searched for lower electronic states, with an open shell's net spin held. A strained one starts from the unstrained structure and magnetic order, so another form may come lower under strain. Dipoles come from the stress less the perfect supercell's, averaged over the defect's own symmetry. Charged formation energies have Kumagai and Oba's correction, with r²SCAN's static permittivity and its slope in the strain. Their dipoles take the band edge's own slope, in place of the program's estimated offset.", "known_error": "Against measurements, and as a share of their mean size, HSE06 missed the volumes of 12 dopants in Si, Ge, GaAs and diamond by 20% on average, the pressure shifts of 16 levels in Si, Ge, GaAs and InP by 19%, and the traceless dipoles of 6 defects in Si and diamond by 26%, with every clear sign right. Most of those levels' shifts are largely the band's own. No other host was checked, and so no oxide or nitride.", "definitions": "Strain and stress are positive in tension. The conventional cell's a lies along x and its b in the plane of x and y, and tensors are listed as xx, yy, zz, yz, xz and xy. The elastic dipole is minus the formation energy's slope in the strain, with the atoms' chemical potentials fixed. The relaxation volume is that energy's slope in the pressure, where 1 Å³ is 6.24 meV/GPa. It's the crystal's change of volume at a fixed number of sites. An atom's listed neighbours are only its nearest, and may leave out bonds that are over about a tenth longer. A charged defect's values depend on where its electrons go, and have the Fermi level tied to the valence band's top unless they name the conduction band. Where a strain splits either edge, dipoles and slopes take its mean, while the series takes the highest valence state and the lowest conduction one. Under biaxial strain the crystal is a film on the named plane with a free face, and under uniaxial stress a bar along the named direction with free sides, both by linear elasticity. Slopes are for the printed orientation under each equivalent plane or direction. The series takes at each sign the one that lowers the energy most, as if the defect could turn. Each charge is oriented and turned by itself, so the difference of two charges' printed slopes needn't be a level's. The values hold only for the printed form and its copies under the host's symmetry. Any form on an unlike site or along an unlike bond (basal instead of along c, or the reverse) wasn't strained, though it can lie close in energy and have slopes of the other sign.", "notes": [], "host_crystal": {"space_group": "P6_3mc", "a_b_c_Å": {"HSE06": [3.073, 3.073, 10.056], "DD-r²SCAN": [3.069, 3.069, 10.048], "r²SCAN": [3.078, 3.078, 10.077]}, "volume_per_atom_Å3": {"HSE06": 10.28, "DD-r²SCAN": 10.25, "r²SCAN": 10.33}, "bulk_modulus_GPa": {"HSE06": 232, "DD-r²SCAN": 235, "r²SCAN": 227}, "elastic_constants_in_HSE06_GPa": {"C11": 528, "C12": 115, "C13": 57, "C33": 577, "C44": 171, "C66": 207}, "band_gap_eV": {"HSE06": 3.15, "DD-r²SCAN": 3.51, "r²SCAN": 2.61}, "gap_under_pressure_meV_per_GPa": {"HSE06": 2.3, "DD-r²SCAN": 3.0, "r²SCAN": 2.3, "G₀W₀": 4.4}, "dipole_to_add_per_unit_charge_for_the_conduction_band_in_HSE06_eV": [-2.6, -2.6, 6.8, 0.0, 0.0, 0.0]}, "states": [{"charge": 2, "net_spin_μB": 0, "structure_in_HSE06": {"point_group_within_0.1_Å": "m", "in_words": "One F lies between the sites, with 2 Si at 1.75 to 1.81 Å and 1 F at 2.03 Å. One F lies between the sites, with 2 Si at 1.76 to 1.77 Å and 1 F at 2.03 Å. A site of C, which in the perfect crystal has 4 neighbours at a mean 1.88 Å, is empty, with 4 Si at 2.18 to 2.25 Å from its middle. The host's other largest moves are Si by 0.37 Å, Si by 0.33 Å, Si by 0.33 Å and Si by 0.31 Å.", "nearest_atoms_Å": ["F 0.72 -0.41 -0.58", "F -0.73 0.42 0.57", "Si 1.82 -1.05 0.62", "Si -0.07 2.05 0.78", "Si -1.81 -0.96 0.78", "Si 0.10 -0.06 -2.24"]}, "Bader_charges_and_volumes_in_HSE06": "F -0.95 e and 9.8 Å³; F -0.96 e and 9.7 Å³; the perfect host's C -2.87 e and 16.3 Å³; the perfect host's Si +2.87 e and 4.3 Å³", "elastic_dipole_eV": {"HSE06": [22.0, 14.7, 7.9, 3.1, -5.3, -6.3], "DD-r²SCAN": [21.9, 14.3, 7.6, 3.2, -5.6, -6.6], "r²SCAN": [22.0, 14.7, 7.8, 3.1, -5.3, -6.3]}, "relaxation_volume_Å3": {"HSE06": 10.2, "DD-r²SCAN": 9.9, "r²SCAN": 10.5}, "relaxation_volume_with_the_Fermi_level_at_the_conduction_band_Å3": {"HSE06": 10.9, "DD-r²SCAN": 10.9, "r²SCAN": 11.2}, "slopes_of_the_formation_energy": {"meV_per_%_of_biaxial_strain": {"(0 0 1)": {"HSE06": -352, "DD-r²SCAN": -349, "r²SCAN": -354}}, "meV_per_%_of_strain_under_uniaxial_stress": {"[1 0 0], [0 1 0]": {"HSE06": -183, "DD-r²SCAN": -185, "r²SCAN": -185}, "[1 1 0]": {"HSE06": -51, "DD-r²SCAN": -48, "r²SCAN": -54}}}}, {"charge": 1, "net_spin_μB": 1, "structure_in_HSE06": {"point_group_within_0.04_Å": "m", "in_words": "One F lies between the sites, with 2 Si at 1.76 to 1.79 Å and 1 F at 2.03 Å. One F lies between the sites, with 2 Si at 1.78 Å and 1 F at 2.03 Å. A site of C, which in the perfect crystal has 4 neighbours at a mean 1.88 Å, is empty, with 4 Si at 2.18 to 2.22 Å from its middle. The host's other largest moves are Si by 0.34 Å, Si by 0.33 Å, Si by 0.33 Å and Si by 0.31 Å.", "nearest_atoms_Å": ["F 0.71 -0.41 -0.59", "F -0.73 0.42 0.59", "Si 0.10 -0.06 -2.21", "Si -0.05 2.05 0.77", "Si -1.80 -0.99 0.77", "Si 1.82 -1.05 0.65"]}, "Bader_charges_and_volumes_in_HSE06": "F -0.97 e and 9.8 Å³; F -0.98 e and 9.7 Å³", "elastic_dipole_eV": {"HSE06": [19.4, 15.6, 12.8, 2.3, -4.0, -3.3], "DD-r²SCAN": [19.4, 15.4, 12.7, 2.4, -4.2, -3.5], "r²SCAN": [19.4, 15.5, 12.7, 2.3, -4.0, -3.4]}, "relaxation_volume_Å3": {"HSE06": 11.0, "DD-r²SCAN": 10.8, "r²SCAN": 11.2}, "relaxation_volume_with_the_Fermi_level_at_the_conduction_band_Å3": {"HSE06": 11.3, "DD-r²SCAN": 11.3, "r²SCAN": 11.6}, "slopes_of_the_formation_energy": {"meV_per_%_of_biaxial_strain": {"(0 0 1)": {"HSE06": -325, "DD-r²SCAN": -325, "r²SCAN": -327}}, "meV_per_%_of_strain_under_uniaxial_stress": {"[1 0 0], [0 1 0]": {"HSE06": -151, "DD-r²SCAN": -154, "r²SCAN": -154}, "[1 1 0]": {"HSE06": -83, "DD-r²SCAN": -82, "r²SCAN": -84}}}}, {"charge": 0, "net_spin_μB": 0, "structure_in_HSE06": {"point_group_within_0.1_Å": "m", "in_words": "One F lies between the sites, with 2 Si at 1.79 Å and 1 F at 2.04 Å. One F lies between the sites, with 2 Si at 1.73 to 1.83 Å and 1 F at 2.04 Å. A site of C, which in the perfect crystal has 4 neighbours at a mean 1.88 Å, is empty, with 4 Si at 2.19 to 2.21 Å from its middle. The host's other largest moves are Si by 0.33 Å, Si by 0.33 Å, Si by 0.33 Å and Si by 0.31 Å.", "nearest_atoms_Å": ["F 0.00 0.83 0.61", "F 0.00 -0.80 -0.61", "Si 0.00 -0.11 -2.20", "Si 1.77 1.05 0.77", "Si -1.77 1.05 0.77", "Si 0.00 -2.11 0.68"]}, "Bader_charges_and_volumes_in_HSE06": "F -0.99 e and 9.7 Å³; F -0.99 e and 9.8 Å³", "elastic_dipole_eV": {"HSE06": [15.7, 17.7, 18.1, 3.2, 0.0, 0.0], "DD-r²SCAN": [15.6, 17.8, 18.3, 3.4, 0.0, 0.0], "r²SCAN": [15.3, 17.8, 18.1, 3.3, 0.0, 0.0]}, "relaxation_volume_Å3": {"HSE06": 11.8, "DD-r²SCAN": 11.7, "r²SCAN": 12.1}, "slopes_of_the_formation_energy": {"meV_per_%_of_biaxial_strain": {"(0 0 1)": {"HSE06": -297, "DD-r²SCAN": -300, "r²SCAN": -299}}, "meV_per_%_of_strain_under_uniaxial_stress": {"[1 0 0]": {"HSE06": -106, "DD-r²SCAN": -106, "r²SCAN": -105}, "[1 1 0], [0 1 0]": {"HSE06": -124, "DD-r²SCAN": -127, "r²SCAN": -127}}}}], "levels": [{"transition": "(+2/+1)", "above_the_valence_band_eV": {"HSE06": 2.18, "DD-r²SCAN": 2.39, "r²SCAN": 1.72}, "growth_of_its_distance_from_the_valence_band_meV_per_GPa": {"HSE06": 5, "DD-r²SCAN": 5, "r²SCAN": 5}, "growth_of_its_distance_from_the_conduction_band_meV_per_GPa": {"HSE06": -2, "DD-r²SCAN": -2, "r²SCAN": -2}}, {"transition": "(+1/0)", "above_the_valence_band_eV": {"HSE06": 2.63, "DD-r²SCAN": 2.85, "r²SCAN": 2.16}, "growth_of_its_distance_from_the_valence_band_meV_per_GPa": {"HSE06": 5, "DD-r²SCAN": 6, "r²SCAN": 5}, "growth_of_its_distance_from_the_conduction_band_meV_per_GPa": {"HSE06": -3, "DD-r²SCAN": -3, "r²SCAN": -3}}], "agreement_of_the_methods": "Each of the defect's volumes and slopes has 3 methods. Of the 16 that aren't close to zero, they agree on every sign, and their range is a median 3% of the largest size. They agree on the order of the charges' volumes.", "series_in_HSE06": {"hydrostatic_pressure": {"volume_change_%": [-1.5, 0.0, 1.5], "pressure_GPa": [3.6, 0.0, -3.38], "band_gap_eV": [3.153, 3.146, 3.138], "charge_+2": {"change_in_formation_energy_meV": [226, 0, -220], "the_same_at_the_conduction_band_meV": [239, 0, -236], "mean_distance_from_F_to_its_2_nearest_Si_Å": [1.764, 1.773, 1.781]}, "charge_+1": {"change_in_formation_energy_meV": [242, 0, -236], "the_same_at_the_conduction_band_meV": [249, 0, -244], "mean_distance_from_F_to_its_2_nearest_Si_Å": [1.77, 1.778, 1.786]}, "charge_0": {"change_in_formation_energy_meV": [260, 0, -255], "mean_distance_from_F_to_its_2_nearest_Si_Å": [1.776, 1.785, 1.794]}, "(+2/+1)_above_the_valence_band_eV": [2.199, 2.182, 2.166], "(+1/0)_above_the_valence_band_eV": [2.65, 2.632, 2.613]}, "biaxial_strain_on_(0 0 1)": {"strain_%": [-2.0, -1.0, 0.0, 1.0, 2.0], "stress_GPa": [-13.7, -6.58, 0.0, 6.06, 11.62], "volume_change_per_unit_strain": 1.8, "band_gap_eV": [2.986, 3.073, 3.146, 3.145, 3.042], "rise_of_the_valence_top_beyond_its_mean_slope_meV": [13, 3, 0, 64, 161], "charge_+2": {"change_in_formation_energy_meV": [711, 354, 0, -231, -400], "the_same_at_the_conduction_band_meV": [391, 208, 0, -233, -608], "mean_distance_from_F_to_its_2_nearest_Si_Å": [1.753, 1.762, 1.773, 1.784, 1.798]}, "charge_+1": {"change_in_formation_energy_meV": [619, 318, 0, -271, -524], "the_same_at_the_conduction_band_meV": [459, 245, 0, -272, -628], "mean_distance_from_F_to_its_2_nearest_Si_Å": [1.764, 1.77, 1.778, 1.789, 1.802]}, "charge_0": {"change_in_formation_energy_meV": [528, 281, 0, -312, -648], "mean_distance_from_F_to_its_2_nearest_Si_Å": [1.776, 1.779, 1.785, 1.794, 1.806]}, "(+2/+1)_above_the_valence_band_eV": [2.09, 2.146, 2.182, 2.142, 2.059], "(+1/0)_above_the_valence_band_eV": [2.541, 2.595, 2.632, 2.592, 2.508]}, "uniaxial_stress_along_[1 0 0]_unless_another_is_named": {"strain_%": [-1.0, 0.0, 1.0], "stress_GPa": [-5.12, 0.0, 4.87], "volume_change_per_unit_strain": 0.71, "band_gap_eV": [3.04, 3.146, 3.069], "rise_of_the_valence_top_beyond_its_mean_slope_meV": [55, 0, 50], "charge_+2": {"direction": ["[1 1 0]", null, "[1 0 0]"], "change_in_formation_energy_meV": [156, 0, -89], "the_same_at_the_conduction_band_meV": [-56, 0, -243], "mean_distance_from_F_to_its_2_nearest_Si_Å": [1.765, 1.773, 1.776]}, "charge_+1": {"direction": ["[1 1 0]", null, "[1 0 0]"], "change_in_formation_energy_meV": [130, 0, -109], "the_same_at_the_conduction_band_meV": [24, 0, -186], "mean_distance_from_F_to_its_2_nearest_Si_Å": [1.772, 1.778, 1.781]}, "charge_0": {"direction": ["[1 0 0]", null, "[1 1 0]"], "change_in_formation_energy_meV": [94, 0, -133], "mean_distance_from_F_to_its_2_nearest_Si_Å": [1.78, 1.785, 1.789]}, "(+2/+1)_above_the_valence_band_eV": [2.156, 2.182, 2.162], "(+1/0)_above_the_valence_band_eV": [2.596, 2.632, 2.608]}}, "run_times": ["HSE06 relaxation and search for lower states of the perfect supercell, in the DFT code (400 atoms): 40 s on one H200.", "HSE06 relaxation and search for lower states, in the DFT code, 3 runs (401 atoms): 40 to 51 s each on one H200.", "HSE06 relaxations and searches for lower states under strain of the perfect supercell, in the DFT code, 2 runs (400 atoms): 72 to 78 s each on one H200.", "HSE06 relaxations and searches for lower states under strain of the perfect supercell, in the DFT code, 2 runs (400 atoms): 73 to 140 s each on one H100.", "HSE06 relaxations and searches for lower states under strain, in the DFT code, 3 runs (401 atoms): 241 to 310 s each on one H200.", "DD-r²SCAN relaxation and search for lower states of the perfect supercell, in the DFT code (400 atoms): 55 s on one H200.", "DD-r²SCAN relaxation and search for lower states, in the DFT code, 3 runs (401 atoms): 51 to 58 s each on one H200.", "r²SCAN relaxation and search for lower states of the perfect supercell, in the DFT code (400 atoms): 135 s on 16 vCPUs (AMD EPYC).", "r²SCAN relaxation and search for lower states, in the DFT code, 3 runs (401 atoms): 165 to 472 s each on 16 vCPUs (AMD EPYC)."]}